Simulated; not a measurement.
{"reaction": "Ru(OH)2F3 + H2O → Ru(OH)3F2 + HF", "what": "Protolysis in the gas: the OH of H2O takes the place of F on Ru, and that leaves with its H.", "about": "One reaction of two uncharged molecules in the gas. The first is a precursor for atomic layer or chemical vapour deposition, a fragment of one or the product of its earlier exchanges, and the other a co-reactant, etchant, by-product or radical that it may meet. Such reactions run where doses overlap, and are only analogues of those on a surface. The reaction was listed by rule, so the same pair may react faster in another way, and its molecules may never have been made. Each is taken as a monomer, though some, such as BH3 and many of Al's, dimerise. Formulas show which atoms are joined, and no multiple bonds.", "method": {"program": "PySCF 2.15.1, in Gaussian basis sets with density fitting. Elements beyond Kr have scalar-relativistic core potentials, and lighter ones no relativity.", "search": "The learned potential OrbMol-v2 searched each molecule's shapes, conformers and spins. It sought the path from random guesses with the bonds half made, and by drawing the free molecules together, and followed each saddle down on both sides. Isomers of one complex are taken to interconvert freely.", "structures": "The lowest few forms of each molecule and the lowest path's saddles were relaxed in ωB97X-D3(BJ), in def2-TZVP with def2-SVP on C and H. So were that path's intermediates, and the reactants' complex and the deepest one where the potential binds them by over 34 kJ/mol, in one whole spin. That functional also gave the harmonic vibrations (by finite differences), the dipoles, the Mayer bond orders and the Hirshfeld charges, whose free atoms are spherical, spin-restricted Hartree–Fock ones.", "energies": "Single points on those structures in def2-TZVPD, with no counterpoise correction. ωB97M-V is the main method, and each molecule has the spin that is lowest in it. Open shells are unrestricted, and so is a singlet saddle, pair's complex or molecule with a partly filled d shell, where ωB97X-D3(BJ) finds that lower. Those states were tested for stability only in that functional, from which the others start. The d⁰ molecules of Cr, Ru and Os were tested too, unless a doubt says otherwise, but are taken as open shells only where all four functionals prefer that by 8 kJ/mol or more, since exact exchange favours it. Other singlet molecules are restricted and untested. r²SCAN has no exact exchange, and usually puts barriers too low. Spin–orbit coupling is left out, but for the levels of free O, OH and halogen atoms, which are from separate first-order PBE0 runs in our DFT code.", "CCSD(T)": "On restricted Hartree–Fock orbitals with a frozen core, in def2-TZVPP, plus MP2's change on going to def2-QZVPP. It isn't extrapolated to a complete basis. Transition metals' outer s and p shells, and the d shells of Ga to Br and In to I, are correlated in these valence bases with no counterpoise correction, which overbinds their saddles and complexes (by up to 26 kJ/mol, or 39%, in a few tests in MP2).", "thermal_terms": "Ideal gases at 1 bar, of rigid rotors with unscaled harmonic vibrations, each in one conformer. The entropy of modes under about 100 cm⁻¹ is damped by Grimme's formula. All the methods share these terms.", "rates": "Transition-state theory from the free reactants over each saddle, with Eckart's tunnelling. That is in series with their meeting, as hard spheres 5 Å across, and with the products' parting, by detailed balance with such a meeting (or for a single product, with its falling apart at kT/h). They're forward rates, in the limit of high pressure, with any complex in a steady state. An error of 10 kJ/mol changes one eightfold at 300 °C. The shared entropies' error can be tenfold too, and isn't in the spread."}, "known_errors": ["Against measurements on small molecules, ωB97M-V missed three of our five marks. Its reaction enthalpies are off by 7 kJ/mol on average (8%) in 27 cases with no transition metal, which passed, and by 20 (24%) in 14 with one, which missed. Its 16 rates of abstraction are off threefold on average, which passed. Its 12 other rates are off twentyfold, and their changes between like cases by 106%, which missed. The worst are its only two of transition metals: Ti(NMe2)4 with NH3 is ten million times too slow, for no known reason, and Fe(CO)4 with H2, which changes spin, 20,000 times too fast. Its 20 activation energies are off by 7 kJ/mol (42%), which missed. In that order CCSD(T), which lacks that Ti case, is off by 6%, 16%, elevenfold, eightfold and 21%. Four more cases have no calculated rate. Nearly all the rates are of silanes and germanes, and none is of Mo, W, Ru, Rh or Ir, nor of an exchange between centres, a silylation, an addition to an oxo or a transfer of O.", "In 47 random cases with a rate, most of them small, a separate search from other random starts gave one over ten times higher in 1 (2%), by 300,000 times, and over ten times lower in 2.", "DFT refines only the potential's lowest saddle for a stage, unless that fails. "], "molecules": {"Ru(OH)2F3": {"spin": "doublet", "other_spins_over_it_kJ_mol": {"quartet": {"ωB97M-V": 25.5, "PW6B95-D3(BJ)": 21.5, "PBE0-D3(BJ)": 13.6, "r²SCAN-D4": 1.3}}, "reacting_bonds": ["Ru–F 1.92 Å, order 0.73"], "charges_e": ["Ru +0.90"], "dipole_D": 2.7, "symmetry_number": 1}, "H2O": {"spin": "singlet", "reacting_bonds": ["H–O 0.96 Å, order 1.00"], "dipole_D": 2.05, "symmetry_number": 2}, "Ru(OH)3F2": {"spin": "doublet", "reacting_bonds": ["Ru–O 1.80 Å, order 1.07"], "charges_e": ["Ru +0.87"], "dipole_D": 1.25, "symmetry_number": 1}, "HF": {"spin": "singlet", "reacting_bonds": ["H–F 0.93 Å, order 0.97"], "dipole_D": 1.9, "symmetry_number": 1}}, "reaction_enthalpy_at_298_K_kJ_mol": {"ωB97M-V": -23.9, "PW6B95-D3(BJ)": -24.6, "PBE0-D3(BJ)": -26.0, "r²SCAN-D4": -20.6, "CCSD(T)": -31.2, "range": "10.6 kJ/mol, 42% of their mean size", "signs": "agree"}, "of_which_zero_point_kJ_mol": -1.3, "reaction_entropy_at_298_K_J_mol_K": -9.1, "ωB97M-V_reaction_free_energy_at_1_bar_kJ_mol": {"100 °C": -20.5, "200 °C": -19.7, "300 °C": -19.0, "400 °C": -18.4}, "paths": [{"whole_spin": "doublet", "tries": 312, "path": "The lowest found. A lower one may exist.", "stages": [{"saddle_between": "the reactants' complex and the products' complex, by descents in DFT", "imaginary_mode_cm-1": "770i", "enthalpy_over_the_free_reactants_at_298_K_kJ_mol": {"ωB97M-V": 1.8, "PW6B95-D3(BJ)": 5.3, "PBE0-D3(BJ)": 0.5, "r²SCAN-D4": -13.5, "CCSD(T)": -2.0, "range": "18.8 kJ/mol, of values near zero", "signs": "differ"}, "of_which_zero_point_kJ_mol": -1.0, "entropy_at_298_K_J_mol_K": -156.5, "parting": ["Ru–F 2.12 Å, order 0.44", "H–O 1.19 Å, order 0.51"], "forming": ["Ru–O 2.00 Å, order 0.70", "H–F 1.17 Å, order 0.46"], "charge_on_the_first_reactants_atoms_e": -0.08, "spin_on_them": 1.0, "structure_Å": "Ru 0.00 0.00 0.00; F 1.11 -0.87 -1.58; F 1.10 1.56 -0.10; F -1.20 -1.46 0.06; O -1.20 0.89 0.98; H -1.97 0.30 1.12; O 1.25 -0.77 1.03; H 1.99 -0.15 1.16; O -0.63 0.49 -1.83; H 0.26 -0.25 -2.10; H -0.32 1.39 -2.00"}], "lowest_complexes_found": [{"what": "the products' complex", "enthalpy_over_the_free_reactants_at_298_K_kJ_mol": {"ωB97M-V": -75.6, "PW6B95-D3(BJ)": -73.2, "PBE0-D3(BJ)": -79.7, "r²SCAN-D4": -77.4, "range": "6.5 kJ/mol, 8% of their mean size", "signs": "agree"}, "entropy_at_298_K_J_mol_K": -148.8, "parting": ["Ru–F 3.44 Å, order 0.03", "H–O 3.76 Å, order 0.00"], "forming": ["Ru–O 1.81 Å, order 1.06", "H–F 0.97 Å, order 0.84"], "other_bonds_between_the_two": ["F–H 1.50 Å, order 0.14"], "charge_on_the_first_reactants_atoms_e": -0.07, "spin_on_them": 1.0}, {"what": "the reactants' complex", "enthalpy_over_the_free_reactants_at_298_K_kJ_mol": {"ωB97M-V": -50.6, "PW6B95-D3(BJ)": -48.0, "PBE0-D3(BJ)": -53.9, "r²SCAN-D4": -55.2, "range": "7.2 kJ/mol, 14% of their mean size", "signs": "agree"}, "entropy_at_298_K_J_mol_K": -135.5, "parting": ["Ru–F 1.93 Å, order 0.69", "H–O 0.98 Å, order 0.95"], "forming": ["Ru–O 3.52 Å, order 0.00", "H–F 1.80 Å, order 0.06"], "other_bonds_between_the_two": ["H–O 1.53 Å, order 0.24"], "charge_on_the_first_reactants_atoms_e": -0.12, "spin_on_them": 0.99}]}], "rates": {"°C": [100, 200, 300, 400], "log10_rate_constant_cm3_per_molecule_and_s": {"ωB97M-V": [-14.7, -14.5, -14.3, -14.2], "PW6B95-D3(BJ)": [-15.2, -14.9, -14.6, -14.4], "PBE0-D3(BJ)": [-14.5, -14.3, -14.2, -14.1], "r²SCAN-D4": [-12.7, -12.9, -13.0, -13.0], "CCSD(T)": [-14.2, -14.1, -14.0, -13.9], "range": [2.5, 2.0, 1.6, 1.4]}, "ωB97M-V_log10_chance_per_collision": [-5.4, -5.3, -5.1, -5.0], "ωB97M-V_limited_at_300_°C_by": "a saddle", "ωB97M-V_tunnelling_factor_at_the_highest_saddle": [1.4, 1.3, 1.2, 1.1]}, "run_times": ["search over shapes, conformers and spins, with the learned potential OrbMol-v2, 4 runs (2 to 9 atoms): 12 to 46 s each on 4 vCPUs (AMD EPYC, Intel Xeon).", "ωB97X-D3(BJ) relaxations and vibrations, and single points in four functionals, in PySCF (8 atoms): 5,224 s on 16 vCPUs (AMD EPYC).", "ωB97X-D3(BJ) relaxations and vibrations, and single points in four functionals, in PySCF, 2 runs (2 to 3 atoms): 10 to 18 s each on 4 vCPUs (AMD EPYC).", "ωB97X-D3(BJ) relaxations and vibrations, and single points in four functionals, in PySCF (9 atoms): 1,894 s on 8 vCPUs (AMD EPYC).", "search for a reaction's path, with the learned potential OrbMol-v2, 2 runs (11 atoms): 320 to 516 s each on 16 vCPUs (AMD EPYC).", "ωB97X-D3(BJ) saddle search and vibrations, and single points in four functionals, in PySCF (11 atoms): 3,872 s on 8 vCPUs (AMD EPYC).", "ωB97X-D3(BJ) relaxation of a complex, its vibrations, and single points in four functionals, in PySCF, 2 runs (11 atoms): 1,172 to 2,048 s each on 8 vCPUs (AMD EPYC, Intel Xeon).", "CCSD(T) in a triple-zeta basis, and MP2 in that and a quadruple-zeta one, in PySCF (11 atoms): 8,210 s on 32 vCPUs (AMD EPYC).", "CCSD(T) in a triple-zeta basis, and MP2 in that and a quadruple-zeta one, in PySCF, 2 runs (8 to 9 atoms): 4,968 to 5,345 s each on 16 vCPUs (AMD EPYC).", "CCSD(T) in a triple-zeta basis, and MP2 in that and a quadruple-zeta one, in PySCF, 2 runs (2 to 3 atoms): 4 to 5 s each on 4 vCPUs (AMD EPYC)."]}